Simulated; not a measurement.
{"subject": "Diffusion of the Al interstitial along the coincidence interface of IrAl(110) with Ta-terminated WC-type TaN(0001)", "series": ["Interstitials diffusing along the coincidence interface of IrAl(110) with Ta-terminated WC-type TaN(0001), in which the moving element changes", "Diffusion of the Al interstitial along interfaces of IrAl (CsCl type), in which the liner or cap changes"], "method": "Plane-wave PAW r²SCAN, at a cutoff of 570 eV, with no spin–orbit coupling, zero-point energy, tunnelling or entropy. The periodic cell has 220 sites and one defect, 9.9 Å from its images. Its size is fixed, as are the atoms at its second interface, 13.0 Å away through the IrAl and 11.1 Å on the other side. The perfect crystal's cell has 128 sites, and meshes that are about as dense. The perfect crystal's lowest form was also relaxed in r²SCAN in a cell of 432 sites. That changes its lowest energy by -0.33 eV in r²SCAN, and the segregation energies count from there. PBEsol and RPBE take r²SCAN's change. The perfect crystal's barriers are still the smaller cell's. A learned potential proposed the defect's forms and the hops between them, some of several atoms at once, from 4.5 Å into the IrAl, where heights are negative, to 1.0 Å beyond the interface. An optimiser of ours then relaxed on r²SCAN's forces the forms that might be lowest, and the forms and saddles of the lowest routes, aiming at 0.03 eV/Å, on 4 k-points and with a Gaussian smearing of 0.25 eV. Those runs had no spin. Hops in which atoms pass from site to site in a ring round the cell, or that take an antisite about half its width from the rest of the defect, were left out. Each relaxed hop was traced from end to end, in steps that move no atom by more than about 1 Å, so a short one may have no points but its ends and its top. No frequencies were calculated. Each energy is a single point on 21 k-points, with a search for lower electronic states, extrapolated from a smearing of 0.15 eV. There the program solves a few k-points and interpolates to the rest, and the search's trials take a coarser mesh. The other methods are such single points on r²SCAN's deciding structures, on 21 k-points, scaled to their own volume of IrAl: PBEsol (480 eV, lengths × 0.9984) and RPBE (480 eV, lengths × 1.0128). Lengths, charges and moments are r²SCAN's. A route is a chain of hops that carries the defect on without end, at least partly along the named direction, and its migration barrier is its highest point over that defect's lowest form. Forms with Al on the other element's site, beside an extra atom of that, were sought too, and a barrier counts from one if it's lowest. Hops to them weren't sought systematically, though any that turned up count, and that atom wasn't followed away. The clean interface has the crystal's composition, and a strongly bound defect may mean that a real one doesn't. Each migration barrier counts from the lowest state in its own cell, so where the interface binds the mover it can have a higher one than the crystal and still carry more.", "known_errors": "In random cases without a gap, a second search, twice as hard and on another potential, changed the easiest direction's value by 0.03 eV on average (2% of the mean value), and by over 0.1 eV in 4 of 32, and the other direction's by 0.02 eV on average (1% of the mean value), and by over 0.1 eV in 3 of 32. In tests, mostly of metals' grain boundaries, a new search in a cell of about twice the area changed the easiest direction's value by 0.15 eV on average (8% of the mean value), and by over 0.1 eV in 7 of 12, and the other direction's by 0.13 eV on average (6% of the mean value), and by over 0.1 eV in 3 of 11. One ordered boundary or interface at 0 K isn't a real one, which is more disordered and has many routes. Perfect IrAl is barely stable against vacancies, and in r²SCAN slightly unstable. ", "lab_check": "This sort missed its lab check, of activation energies along wires' interfaces. Differences between liners or caps were off by 0.39 eV, or 128% of their measured size. Real liners and caps are often amorphous, and ours are crystals.", "clean_interface": {"method": "r²SCAN", "surface_cells_of_wire_and_partner": [9, 16], "angle_between_their_shortest_lattice_vectors_deg": 5.9, "wire_strain_percent": 0, "partner_principal_strains_percent": [-0.4, -4.2], "wire_thickness_A": 13.0, "partner_thickness_A": 11.1, "wire_atoms_in_a_full_layer": 18, "wire_atoms_added_at_the_interface": 0, "wires_outer_layers": [{"atoms": 18, "spacing_from_the_partners_first_layer_A": 2.38}], "pairs_across_the_interface": {"Al-N": {"shortest_A": 3.87}, "Al-Ta": {"shortest_A": 2.74, "within_3.49_A": {"pairs_per_nm2": 24.5, "mean_A": 2.96}}, "Ir-N": {"shortest_A": 3.82}, "Ir-Ta": {"shortest_A": 2.73, "within_3.73_A": {"pairs_per_nm2": 27.2, "mean_A": 3.01}}}, "work_of_separation_J_m2": 4.76, "work_of_parting_one_layer_within_the_wire_J_m2": 3.9, "found_by": "learned potentials' searches over translations and the number of the wire's formula units, with the lowest forms relaxed in r²SCAN. The orientation and termination were chosen, and the interface was kept sharp."}, "in_the_perfect_crystal": [{"defect": "the Al interstitial", "searched": {"PET-MAD": {"starts": 88, "forms": 2, "paths": 355}, "r²SCAN": {"forms": 2, "paths": 2, "further_tops_looked_at": 5}}, "forms": [{"form": "A", "atoms_between_sites": ["Al", "Ir"], "Al_atom_farthest_off_a_site": {"neighbours_A": {"Ir": [2.13, 2.4, 2.4], "Al": [2.3, 2.3, 2.7, 2.7, 2.7, 2.7]}, "next_atom_beyond_those_A": 3.13, "Voronoi_volume_A3": 11.6, "from_the_nearest_Al_site_A": 1.88, "Bader_charge_e": 2.08}, "host_atoms_well_off_their_sites": 2, "over_the_lowest_form_eV": {"r²SCAN": 0.0}}, {"form": "B", "atoms_between_sites": ["Al", "Al"], "Al_atom_farthest_off_a_site": {"neighbours_A": {"Al": [2.19, 2.47, 2.47], "Ir": [2.22, 2.22, 2.7, 2.71, 2.72, 2.72]}, "next_atom_beyond_those_A": 3.04, "Voronoi_volume_A3": 11.7, "from_the_nearest_Al_site_A": 1.09}, "host_atoms_well_off_their_sites": 2, "over_the_lowest_form_eV": {"r²SCAN": 0.33}}], "main_hops": [{"hop": 1, "between_forms": ["A", "A"], "atoms_that_move_A": [["Ir", 1.16], ["Al", 0.97]], "Ir_at_the_top": {"neighbours_A": {"Al": [2.15, 2.15, 2.38, 2.38], "Ir": [2.44]}, "next_atom_beyond_those_A": 2.76, "Voronoi_volume_A3": 12.1}, "top_over_its_two_ends_eV": {"r²SCAN": [0.46, 0.46]}, "top_over_the_lowest_form_eV": {"r²SCAN": 0.46}}, {"hop": 2, "between_forms": ["B", "A"], "atoms_that_move_A": [["Al", 1.09], ["Ir", 0.84]], "Al_at_the_top": {"neighbours_A": {"Ir": [2.16, 2.29, 2.52, 2.68], "Al": [2.2, 2.41, 2.52]}, "next_atom_beyond_those_A": 2.9, "Voronoi_volume_A3": 11.7}, "top_over_its_two_ends_eV": {"r²SCAN": [0.25]}}], "lowest_route_in_any_direction": {"hops_in_a_repeat": 3, "repeat_A": 4.23, "highest_hop": 2}}], "at_the_interface": [{"defect": "the Al interstitial", "searched": {"PET-MAD": {"starts": 390, "forms": 36, "paths": 371}, "r²SCAN": {"forms": 9, "paths": 3, "further_tops_looked_at": 4}}, "forms": [{"form": "A", "atoms_between_sites": ["Al"], "Al_atom_farthest_off_a_site": {"height_A": -0.48, "neighbours_A": {"Ir": [2.2, 2.22], "Al": [2.39, 2.43], "Ta": [2.4, 2.44]}, "next_atom_beyond_those_A": 2.69, "Voronoi_volume_A3": 11.7, "from_the_nearest_Al_site_A": 2.25}, "host_atoms_well_off_their_sites": 1, "over_the_lowest_form_eV": {"r²SCAN": 0.0}}, {"form": "B", "atoms_between_sites": ["Al", "Al"], "Al_atom_farthest_off_a_site": {"height_A": -0.83, "neighbours_A": {"Al": [2.29, 2.33], "Ir": [2.34, 2.38, 2.52], "Ta": [2.59, 2.62, 2.89]}, "next_atom_beyond_those_A": 3.38, "Voronoi_volume_A3": 12.8, "from_the_nearest_Al_site_A": 1.25}, "host_atoms_well_off_their_sites": 2, "over_the_lowest_form_eV": {"r²SCAN": 0.01}}, {"form": "C", "atoms_between_sites": ["Al", "Ir"], "Al_atom_farthest_off_a_site": {"height_A": -0.5, "neighbours_A": {"Ir": [2.19, 2.23], "Al": [2.36, 2.45, 2.7], "Ta": [2.38, 2.47]}, "next_atom_beyond_those_A": 2.86, "Voronoi_volume_A3": 11.7, "from_the_nearest_Al_site_A": 2.07, "Bader_charge_e": 1.39}, "host_atoms_well_off_their_sites": 1, "over_the_lowest_form_eV": {"r²SCAN": 0.19}}, {"form": "D", "atoms_between_sites": ["Al", "Ir"], "Al_atom_farthest_off_a_site": {"height_A": -0.47, "neighbours_A": {"Ir": [2.2, 2.22], "Al": [2.38, 2.45, 2.69], "Ta": [2.39, 2.45]}, "next_atom_beyond_those_A": 2.86, "Voronoi_volume_A3": 11.7, "from_the_nearest_Al_site_A": 1.99}, "host_atoms_well_off_their_sites": 1, "over_the_lowest_form_eV": {"r²SCAN": 0.7}}, {"form": "E", "antisites": ["Al on Ir"], "atoms_between_sites": ["Al", "Ir"], "Al_atom_farthest_off_a_site": {"height_A": -0.97, "neighbours_A": {"Ir": [2.27], "Al": [2.33]}, "next_atom_beyond_those_A": 2.63, "Voronoi_volume_A3": 13.9, "from_the_nearest_Al_site_A": 2.03}, "host_atoms_well_off_their_sites": 3, "over_the_lowest_form_eV": {"r²SCAN": 0.87}}, {"form": "F", "atoms_between_sites": ["Al", "Al", "Ir"], "Al_atom_farthest_off_a_site": {"height_A": -0.99, "neighbours_A": {"Ir": [2.25], "Al": [2.32]}, "next_atom_beyond_those_A": 2.58, "Voronoi_volume_A3": 13.7, "from_the_nearest_Al_site_A": 1.81}, "host_atoms_well_off_their_sites": 3, "over_the_lowest_form_eV": {"r²SCAN": 0.97}}, {"form": "G", "antisites": ["Al on Ir"], "atoms_between_sites": ["Al", "Ir"], "Al_atom_farthest_off_a_site": {"height_A": -0.96, "neighbours_A": {"Ir": [2.28, 2.61, 2.92], "Al": [2.34, 2.66, 2.72, 2.85, 2.92], "Ta": [2.68, 2.73, 2.94]}, "next_atom_beyond_those_A": 3.57, "Voronoi_volume_A3": 14.0, "from_the_nearest_Al_site_A": 2.23}, "host_atoms_well_off_their_sites": 3, "over_the_lowest_form_eV": {"r²SCAN": 1.15}}, {"form": "H", "atoms_between_sites": ["Al", "Ir"], "Al_atom_farthest_off_a_site": {"height_A": -1.65, "neighbours_A": {"Ir": [2.16, 2.38, 2.47], "Al": [2.31, 2.34, 2.69]}, "next_atom_beyond_those_A": 2.81, "Voronoi_volume_A3": 12.5, "from_the_nearest_Al_site_A": 1.78}, "host_atoms_well_off_their_sites": 2, "over_the_lowest_form_eV": {"r²SCAN": 1.62}}], "main_hops": [{"hop": 1, "between_forms": ["A", "B"], "atoms_that_move_A": [["Al", 2.34], ["Al", 1.9], ["Al", 1.17]], "Al_at_the_top": {"height_A": -1.01, "neighbours_A": {"Ir": [2.18], "Al": [2.24]}, "next_atom_beyond_those_A": 2.49, "Voronoi_volume_A3": 13.8}, "top_over_its_two_ends_eV": {"r²SCAN": [1.28, 1.26]}, "top_over_the_lowest_form_eV": {"r²SCAN": 1.28}}, {"hop": 2, "between_forms": ["A", "B"], "atoms_that_move_A": [["Al", 3.33], ["Al", 1.86], ["Al", 1.22]], "Al_at_the_top": {"height_A": -1.62, "neighbours_A": {"Ir": [2.24, 2.3, 2.53], "Al": [2.24, 2.43, 2.62], "Ta": [2.79]}, "next_atom_beyond_those_A": 2.88, "Voronoi_volume_A3": 12.8}, "top_over_its_two_ends_eV": {"r²SCAN": [1.82, 1.81]}, "top_over_the_lowest_form_eV": {"r²SCAN": 1.82}}], "lowest_route_along_[001]": {"hops_in_a_repeat": 2, "repeat_A": {"[001]": 8.98, "[1-10]": 4.23}, "highest_hop": 2, "migration_barrier_eV": {"r²SCAN": 1.82, "PBEsol": 1.67, "RPBE": 1.58}}, "lowest_route_along_[1-10]": {"hops_in_a_repeat": 2, "repeat_A": {"[001]": 8.98, "[1-10]": 4.23}, "highest_hop": 2, "migration_barrier_eV": {"r²SCAN": 1.82, "PBEsol": 1.67, "RPBE": 1.58}}}], "result": {"along [001]": {"migration_barrier_eV": {"r²SCAN": 1.82, "PBEsol": 1.67, "RPBE": 1.58}}, "along [1-10]": {"migration_barrier_eV": {"r²SCAN": 1.82, "PBEsol": 1.67, "RPBE": 1.58}}, "segregation_energy_eV_negative_if_bound": {"r²SCAN": -3.78, "PBEsol": -3.66, "RPBE": -3.35}, "easiest_top_over_the_lowest_state_in_the_perfect_crystal_eV": {"r²SCAN": -1.96, "PBEsol": -1.99, "RPBE": -1.77}, "easiest_direction_less_the_perfect_crystal_eV": {"r²SCAN": 1.23, "PBEsol": 1.17, "RPBE": 1.07}, "with_the_segregation_energy_counted": {"about": "That difference plus the segregation energy is the change in the activation energy of the flux that this defect carries, while it's dilute and in equilibrium with the perfect crystal. A strongly bound one soon fills its sites, and then gains less. Another defect may carry more.", "easiest_direction_less_the_perfect_crystal_eV": {"r²SCAN": -2.55, "PBEsol": -2.49, "RPBE": -2.27}, "agreement": "The methods agree on the sign. In r²SCAN, PBEsol and RPBE that flux has a lower activation energy along the interface. They span 0.28 eV, or 11% of the largest."}, "log10_rates": {"about": "The common logarithm of (kT/h) exp(−E/kT), per second, with that migration barrier as E. The prefactor is assumed, and entropies and correlation are left out, so it may be off by a few powers of ten. It's for a defect that is already there.", "at_100_C": {"easiest direction": {"r²SCAN": -11.7, "PBEsol": -9.7, "RPBE": -8.4, "spread": 3.3}, "perfect crystal": {"r²SCAN": 5.1, "PBEsol": 6.0, "RPBE": 6.1, "spread": 1.0}}, "at_400_C": {"easiest direction": {"PBEsol": 0.6, "RPBE": 1.3}, "perfect crystal": {"r²SCAN": 8.8, "PBEsol": 9.3, "RPBE": 9.4, "spread": 0.6}}}}, "structures": {"of": "the Al interstitial, at the interface, relaxed in r²SCAN", "cell_A": [[8.9807, 4.2335, 0.0], [-8.9807, 8.4671, 0.0], [-0.5475, 1.3397, 24.128]], "interface_at_z_A": 12.06, "symbols": "Ir Ir Ir Ir Ir Ir Ir Ir Ir N N N N N N N N N N N N N N N N Ta Ta Ta Ta Ta Ta Ta Ta Ta Ta Ta Ta Ta Ta Ta Ta Al Al Al Al Al Al Al Al Al Ir Ir Ir Ir Ir Ir Ir Ir Ir Ir Ir Ir Ir Ir Ir Ir Ir Ir Ir Ir Ir Ir Ir Ir Ir Ir Ir Ir Ir Ir Ir Ir Ir Ir Ir Ir Ir Ir Ir Ir Ir Ir Ir Ir Ir Ta Ta Ta Ta Ta Ta Ta Ta Ta Ta Ta Ta Ta Ta Ta Ta N N N N N N N N N N N N N N N N Ta Ta Ta Ta Ta Ta Ta Ta Ta Ta Ta Ta Ta Ta Ta Ta N N N N N N N N N N N N N N N N Ta Ta Ta Ta Ta Ta Ta Ta Ta Ta Ta Ta Ta Ta Ta Ta Al Al Al Al Al Al Al Al Al Al Al Al Al Al Al Al Al Al Al Al Al Al Al Al Al Al Al Al Al Al Al Al Al Al Al Al Al Al Al Al Al Al Al Al Al Al", "lowest_form_A": [[-6.64, 8.97, 0.27], [-3.8, 4.73, 0.18], [-3.69, 8.99, 0.25], [8.36, 4.71, 0.3], [-0.78, 4.68, 0.17], [-0.74, 9.01, 0.24], [2.31, 4.66, 0.25], [2.21, 8.99, 0.21], [5.35, 4.68, 0.31], [-1.95, 5.71, 20.5], [-3.05, 8.35, 20.5], [1.94, 2.75, 20.56], [0.83, 5.42, 20.51], [-0.24, 8.09, 20.49], [-1.38, 10.71, 20.54], [-4.21, 10.96, 20.55], [3.62, 5.14, 20.52], [2.54, 7.82, 20.5], [1.43, 10.46, 20.53], [6.43, 4.88, 20.53], [5.32, 7.54, 20.53], [-4.74, 5.98, 20.51], [-5.87, 8.61, 20.51], [0.28, 13.1, 20.53], [-0.87, 3.03, 20.56], [-3.43, 4.99, 21.98], [-4.5, 7.65, 21.97], [0.4, 1.99, 22.04], [-0.69, 4.71, 21.98], [-1.68, 7.38, 21.95], [-2.86, 9.98, 22.02], [-5.72, 10.21, 22.03], [2.09, 4.4, 21.99], [1.09, 7.09, 21.97], [-0.03, 9.74, 22.0], [4.91, 4.15, 22.01], [3.82, 6.78, 22.0], [2.78, 9.49, 21.99], [-7.35, 7.91, 21.99], [-1.23, 12.38, 22.0], [6.56, 6.49, 22.03], [3.87, 2.61, 0.28], [-2.27, 6.85, 0.22], [-2.15, 11.09, 0.26], [0.87, 2.57, 0.29], [0.72, 6.83, 0.22], [0.79, 11.09, 0.25], [3.76, 6.8, 0.23], [-5.24, 6.85, 0.24], [-2.18, 2.55, 0.26], [2.31, 2.58, 2.42], [-3.71, 6.83, 2.38], [-3.67, 11.05, 2.44], [-0.69, 2.58, 2.4], [-0.72, 6.82, 2.36], [-0.69, 11.06, 2.44], [2.27, 6.82, 2.36], [-6.69, 6.84, 2.41], [5.28, 6.82, 2.37], [2.29, 4.71, 4.47], [-3.69, 8.93, 4.51], [5.28, 4.7, 4.5], [-0.7, 4.7, 4.45], [-0.7, 8.93, 4.5], [8.28, 4.7, 4.53], [2.29, 8.94, 4.48], [-6.69, 8.94, 4.53], [-3.7, 4.7, 4.45], [2.3, 6.83, 6.56], [-3.73, 11.06, 6.59], [5.29, 6.81, 6.56], [-0.69, 6.82, 6.56], [-0.7, 11.05, 6.63], [-0.7, 2.57, 6.6], [-6.69, 6.82, 6.61], [2.28, 2.59, 6.6], [-3.66, 6.81, 6.55], [2.35, 8.94, 8.68], [5.24, 4.73, 8.7], [-3.64, 4.68, 8.63], [-0.72, 8.94, 8.7], [8.24, 4.68, 8.76], [-0.68, 4.69, 8.64], [-6.67, 8.94, 8.71], [2.28, 4.73, 8.67], [-3.7, 8.94, 8.7], [-6.2, 6.83, 10.73], [5.29, 6.86, 10.86], [-3.48, 6.72, 10.79], [-1.33, 10.98, 10.82], [-0.75, 2.64, 10.88], [-0.59, 6.77, 10.81], [2.17, 2.69, 10.91], [2.36, 6.85, 10.85], [-3.98, 11.18, 10.96], [-3.52, 4.93, 13.24], [-4.6, 7.59, 13.24], [0.52, 2.08, 13.25], [-0.67, 4.69, 13.26], [-1.88, 7.24, 13.22], [-2.89, 10.02, 13.25], [-5.64, 10.32, 13.26], [2.18, 4.47, 13.27], [0.95, 7.0, 13.22], [-0.18, 9.64, 13.37], [5.02, 4.22, 13.28], [3.81, 6.78, 13.22], [2.57, 9.49, 13.2], [-7.28, 7.98, 13.44], [-1.13, 12.38, 13.28], [6.67, 6.53, 13.24], [-1.99, 5.66, 14.72], [-3.09, 8.33, 14.72], [1.99, 2.8, 14.73], [0.83, 5.41, 14.74], [-0.31, 8.02, 14.74], [-1.41, 10.74, 14.76], [-4.19, 11.01, 14.74], [3.66, 5.17, 14.74], [2.5, 7.79, 14.68], [1.39, 10.45, 14.78], [6.49, 4.9, 14.74], [5.32, 7.52, 14.7], [-4.8, 5.94, 14.7], [-5.84, 8.65, 14.8], [-8.67, 8.88, 14.79], [-0.83, 3.03, 14.72], [-3.47, 4.96, 16.15], [-4.57, 7.62, 16.17], [0.48, 2.08, 16.19], [-0.66, 4.7, 16.17], [-1.78, 7.35, 16.16], [-2.89, 10.01, 16.18], [-5.69, 10.28, 16.19], [2.16, 4.45, 16.18], [1.03, 7.08, 16.16], [-0.09, 9.74, 16.2], [4.97, 4.19, 16.18], [3.84, 6.83, 16.16], [2.71, 9.47, 16.16], [-7.38, 7.89, 16.23], [-1.2, 12.39, 16.2], [6.65, 6.56, 16.17], [-1.97, 5.68, 17.61], [-3.08, 8.34, 17.62], [1.97, 2.78, 17.64], [0.84, 5.42, 17.62], [-0.28, 8.06, 17.62], [-1.4, 10.72, 17.64], [-4.2, 10.98, 17.64], [3.65, 5.16, 17.63], [2.53, 7.8, 17.61], [1.41, 10.45, 17.64], [6.46, 4.89, 17.64], [5.33, 7.53, 17.62], [-4.77, 5.95, 17.61], [-5.88, 8.6, 17.64], [-8.7, 8.87, 17.66], [-0.84, 3.04, 17.64], [-3.46, 4.97, 19.07], [-4.57, 7.63, 19.08], [0.46, 2.06, 19.1], [-0.66, 4.71, 19.08], [-1.76, 7.36, 19.06], [-2.89, 10.01, 19.09], [-5.7, 10.27, 19.1], [2.15, 4.44, 19.09], [1.04, 7.09, 19.07], [-0.08, 9.74, 19.09], [4.96, 4.18, 19.1], [3.84, 6.83, 19.08], [2.73, 9.48, 19.08], [-7.38, 7.89, 19.1], [-1.22, 12.38, 19.1], [6.64, 6.56, 19.09], [3.79, 4.7, 2.35], [-2.2, 8.95, 2.37], [6.8, 4.7, 2.39], [0.78, 4.7, 2.3], [0.78, 8.94, 2.34], [-8.16, 8.94, 2.4], [3.76, 8.93, 2.32], [-5.18, 8.94, 2.39], [-2.23, 4.69, 2.29], [3.78, 6.82, 4.46], [-2.19, 11.06, 4.52], [-2.2, 2.58, 4.47], [0.79, 6.82, 4.46], [0.8, 11.05, 4.52], [0.8, 2.58, 4.49], [-5.2, 6.82, 4.49], [3.79, 2.59, 4.5], [-2.19, 6.82, 4.45], [3.8, 8.93, 6.57], [6.78, 4.7, 6.62], [-2.18, 4.69, 6.56], [0.8, 8.94, 6.62], [-8.19, 8.93, 6.66], [0.8, 4.7, 6.57], [-5.19, 8.93, 6.62], [3.78, 4.71, 6.59], [-2.19, 8.94, 6.6], [-5.07, 6.8, 8.62], [-2.19, 2.58, 8.72], [-2.14, 6.81, 8.69], [0.8, 11.05, 8.9], [0.78, 2.58, 8.74], [0.82, 6.84, 8.69], [3.73, 2.6, 8.77], [3.8, 6.84, 8.7], [-2.32, 11.06, 8.65], [-5.14, 9.0, 10.87], [-2.12, 4.69, 10.85], [-2.21, 8.77, 10.87], [-8.16, 9.1, 10.84], [0.79, 4.73, 10.86], [0.84, 8.78, 10.79], [3.71, 4.78, 10.86], [3.92, 8.91, 10.84], [6.67, 4.77, 10.89], [0.74, 11.02, 11.59]], "top_of_the_easiest_route_A": [[-6.64, 8.97, 0.27], [-3.8, 4.73, 0.18], [-3.69, 8.99, 0.25], [8.36, 4.71, 0.3], [-0.78, 4.68, 0.17], [-0.74, 9.01, 0.24], [2.31, 4.66, 0.25], [2.21, 8.99, 0.21], [5.35, 4.68, 0.31], [-1.95, 5.71, 20.5], [-3.05, 8.35, 20.5], [1.94, 2.75, 20.56], [0.83, 5.42, 20.51], [-0.24, 8.09, 20.49], [-1.38, 10.71, 20.54], [-4.21, 10.96, 20.55], [3.62, 5.14, 20.52], [2.54, 7.82, 20.5], [1.43, 10.46, 20.53], [6.43, 4.88, 20.53], [5.32, 7.54, 20.53], [-4.74, 5.98, 20.51], [-5.87, 8.61, 20.51], [0.28, 13.1, 20.53], [-0.87, 3.03, 20.56], [-3.43, 4.99, 21.98], [-4.5, 7.65, 21.97], [0.4, 1.99, 22.04], [-0.69, 4.71, 21.98], [-1.68, 7.38, 21.95], [-2.86, 9.98, 22.02], [-5.72, 10.21, 22.03], [2.09, 4.4, 21.99], [1.09, 7.09, 21.97], [-0.03, 9.74, 22.0], [4.91, 4.15, 22.01], [3.82, 6.78, 22.0], [2.78, 9.49, 21.99], [-7.35, 7.91, 21.99], [-1.23, 12.38, 22.0], [6.56, 6.49, 22.03], [3.87, 2.61, 0.28], [-2.27, 6.85, 0.22], [-2.15, 11.09, 0.26], [0.87, 2.57, 0.29], [0.72, 6.83, 0.22], [0.79, 11.09, 0.25], [3.76, 6.8, 0.23], [-5.24, 6.85, 0.24], [-2.18, 2.55, 0.26], [2.3, 2.56, 2.42], [-3.72, 6.81, 2.37], [-3.7, 11.03, 2.44], [-0.71, 2.55, 2.39], [-0.74, 6.8, 2.35], [-0.71, 11.04, 2.43], [2.25, 6.8, 2.36], [-6.71, 6.81, 2.4], [5.26, 6.8, 2.37], [2.26, 4.66, 4.46], [-3.73, 8.89, 4.49], [5.25, 4.67, 4.5], [-0.74, 4.65, 4.43], [-0.74, 8.89, 4.47], [8.25, 4.67, 4.51], [2.26, 8.9, 4.46], [-6.72, 8.89, 4.51], [-3.73, 4.66, 4.46], [2.26, 6.77, 6.55], [-3.75, 11.0, 6.61], [5.25, 6.77, 6.57], [-0.74, 6.74, 6.52], [-0.77, 11.0, 6.58], [-0.75, 2.53, 6.59], [-6.71, 6.76, 6.57], [2.23, 2.51, 6.58], [-3.74, 6.76, 6.58], [2.25, 8.85, 8.71], [5.21, 4.64, 8.68], [-3.71, 4.65, 8.66], [-0.78, 8.83, 8.5], [8.17, 4.63, 8.75], [-0.74, 4.66, 8.64], [-6.78, 8.86, 8.74], [2.23, 4.6, 8.61], [-3.8, 8.87, 8.7], [-6.73, 6.62, 10.87], [5.24, 6.83, 10.86], [-3.64, 6.76, 10.79], [-1.44, 11.24, 11.28], [-0.8, 2.64, 10.87], [-0.55, 6.96, 10.84], [2.09, 2.51, 10.9], [2.36, 6.48, 10.72], [-4.02, 10.95, 10.91], [-3.48, 4.98, 13.28], [-4.54, 7.63, 13.26], [0.53, 2.08, 13.24], [-0.66, 4.71, 13.26], [-1.82, 7.3, 13.23], [-2.85, 10.04, 13.32], [-5.63, 10.31, 13.26], [2.2, 4.48, 13.25], [0.99, 6.97, 13.3], [-0.04, 9.76, 13.24], [5.05, 4.25, 13.26], [3.8, 6.82, 13.2], [2.76, 9.54, 13.39], [-7.3, 7.95, 13.3], [-1.12, 12.48, 13.39], [6.67, 6.58, 13.25], [-1.96, 5.7, 14.74], [-3.06, 8.36, 14.74], [2.0, 2.8, 14.72], [0.85, 5.42, 14.76], [-0.27, 8.08, 14.71], [-1.36, 10.76, 14.75], [-4.17, 11.02, 14.74], [3.68, 5.18, 14.72], [2.53, 7.82, 14.72], [1.42, 10.49, 14.78], [6.49, 4.94, 14.78], [5.34, 7.55, 14.72], [-4.74, 5.99, 14.78], [-5.85, 8.64, 14.75], [-8.64, 8.91, 14.79], [-0.82, 3.06, 14.72], [-3.44, 4.99, 16.18], [-4.56, 7.65, 16.19], [0.5, 2.09, 16.19], [-0.64, 4.72, 16.17], [-1.76, 7.37, 16.16], [-2.87, 10.03, 16.19], [-5.68, 10.3, 16.18], [2.17, 4.46, 16.17], [1.04, 7.1, 16.18], [-0.07, 9.76, 16.18], [4.98, 4.2, 16.18], [3.85, 6.84, 16.16], [2.73, 9.49, 16.2], [-7.36, 7.91, 16.2], [-1.18, 12.41, 16.22], [6.66, 6.58, 16.18], [-1.95, 5.7, 17.62], [-3.06, 8.35, 17.63], [1.98, 2.79, 17.64], [0.85, 5.43, 17.63], [-0.26, 8.08, 17.62], [-1.38, 10.73, 17.64], [-4.19, 11.0, 17.64], [3.66, 5.16, 17.63], [2.54, 7.81, 17.63], [1.42, 10.47, 17.64], [6.46, 4.91, 17.65], [5.34, 7.55, 17.63], [-4.75, 5.97, 17.63], [-5.87, 8.62, 17.64], [-8.68, 8.88, 17.66], [-0.83, 3.05, 17.64], [-3.45, 4.98, 19.08], [-4.56, 7.64, 19.08], [0.47, 2.07, 19.1], [-0.65, 4.71, 19.08], [-1.75, 7.37, 19.06], [-2.88, 10.01, 19.09], [-5.7, 10.28, 19.1], [2.15, 4.45, 19.09], [1.04, 7.1, 19.07], [-0.07, 9.75, 19.09], [4.96, 4.18, 19.1], [3.84, 6.83, 19.08], [2.73, 9.49, 19.08], [-7.37, 7.9, 19.1], [-1.21, 12.39, 19.1], [6.64, 6.57, 19.1], [3.78, 4.68, 2.34], [-2.21, 8.92, 2.36], [6.78, 4.68, 2.38], [0.76, 4.68, 2.29], [0.76, 8.92, 2.34], [-8.18, 8.92, 2.4], [3.75, 8.91, 2.31], [-5.2, 8.92, 2.38], [-2.24, 4.67, 2.29], [3.76, 6.78, 4.45], [-2.23, 11.02, 4.5], [-2.23, 2.55, 4.46], [0.76, 6.77, 4.44], [0.76, 11.02, 4.49], [0.77, 2.55, 4.48], [-5.21, 6.78, 4.47], [3.76, 2.55, 4.5], [-2.24, 6.77, 4.46], [3.75, 8.88, 6.6], [6.73, 4.65, 6.61], [-2.23, 4.65, 6.56], [0.78, 8.87, 6.55], [-8.25, 8.89, 6.61], [0.75, 4.64, 6.55], [-5.25, 8.88, 6.61], [3.74, 4.64, 6.58], [-2.29, 8.87, 6.55], [-5.24, 6.74, 8.76], [-2.25, 2.55, 8.72], [-2.21, 6.76, 8.71], [0.8, 11.06, 8.55], [0.71, 2.52, 8.74], [0.78, 6.75, 8.67], [3.68, 2.51, 8.75], [3.76, 6.76, 8.68], [-2.28, 10.96, 8.8], [-5.38, 8.82, 10.89], [-2.13, 4.76, 10.86], [-2.41, 8.85, 10.87], [-8.39, 8.79, 10.9], [0.72, 4.65, 10.84], [1.62, 8.49, 11.37], [3.71, 4.54, 10.85], [4.0, 8.93, 10.88], [6.6, 4.88, 10.84], [0.01, 9.75, 10.44]]}, "run_times": ["search for forms and paths on the learned potential PET-MAD (221 atoms): 5,363 s on 16 vCPUs (Intel Xeon).", "r²SCAN relaxations of forms, paths and saddles in the DFT code, 12 runs (221 atoms): 282 to 7,565 s each on 16 vCPUs (AMD EPYC, AMD EPYC 9755, Intel Xeon).", "search for forms and paths on the learned potential PET-MAD, 11 runs (129 to 221 atoms): 4 to 3,322 s each on 8 vCPUs (AMD EPYC, Intel Xeon).", "r²SCAN single point, with a search for lower electronic states, in the DFT code, 10 runs (221 atoms): 1,013 to 3,748 s each on 32 vCPUs (AMD EPYC, AMD EPYC 9755, Intel Xeon).", "PBEsol stresses of the perfect crystal, for its lattice, in the DFT code (2 atoms): 8 s on 16 vCPUs (AMD EPYC).", "PBEsol single point, with a search for lower electronic states, in the DFT code, 3 runs (221 atoms): 970 to 1,656 s each on 16 vCPUs (AMD EPYC, Intel Xeon).", "RPBE stresses of the perfect crystal, for its lattice, in the DFT code (2 atoms): 8 s on 16 vCPUs (AMD EPYC).", "RPBE single point, with a search for lower electronic states, in the DFT code, 3 runs (221 atoms): 998 to 2,676 s each on 16 vCPUs (AMD EPYC, AMD EPYC 9755, Intel Xeon).", "r²SCAN single point, with a search for lower electronic states, in the DFT code, 5 runs (129 to 220 atoms): 38 to 68 s each on one H200.", "PBEsol single point, with a search for lower electronic states, in the DFT code, 4 runs (128 to 220 atoms): 20 to 36 s each on one H200.", "RPBE single point, with a search for lower electronic states, in the DFT code, 4 runs (128 to 220 atoms): 21 to 39 s each on one H200.", "r²SCAN relaxations of forms, paths and saddles in the DFT code, 6 runs (129 atoms): 309 to 1,387 s each on 8 vCPUs (AMD EPYC, Intel Xeon).", "r²SCAN single point, with a search for lower electronic states, in the DFT code (128 atoms): 322 s on 16 vCPUs (AMD EPYC).", "r²SCAN relaxation (129 atoms): 159 s on 8 vCPUs (AMD EPYC).", "r²SCAN single point, with a search for lower electronic states, in the DFT code, 3 runs (129 to 433 atoms): 39 to 108 s each on one H100.", "r²SCAN relaxation (433 atoms): 23 s on one H100."]}